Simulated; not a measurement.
{"formula": "CaPtAl3", "space_group": "Pnma", "property": "orbital make-up of the electronic states", "method": {"name": "r²SCAN, with Löwdin's projections of the states", "program": "our DFT code", "known_error": "In our tests on 61 crystals, our DFT code and VASP agreed within 0.05 eV on a centre and 1 point on a share nine times in ten, but another choice of orbitals often changes a share by 10 to 60% of itself, and typically moves a centre by 0.1 eV, or by 0.3 for an early metal's d and 0.7 for a metal's p."}, "notes": ["Our DFT code projects the states on free atoms' orbitals, made orthogonal by Löwdin's method, and our own script averages over energy, so counts and shares are approximate.", "A shell's centre is the mean energy of the middle 80% of its filled states, over all its element's atoms, and its marks are the means around their 10% and 90% points. Its count includes its share of the bonds, so a formally empty shell has one too.", "Energies are from the Fermi level, and states are counted down to −12 eV, or −17 for Al 3p. A shell may have gaps between its marks, so its centre is a mean and needn't be a level. Weight in a distant band can pull a mark far out, and the centre too.", "Densities of states are of both spins, and are converged to about 5%, except beside narrow peaks and in dips. Those at the Fermi level are averaged over about 0.1 eV, so beside a steep edge they take in its tail.", "The rest of the states lies in shells that aren't named, such as most elements' outer s, or in no orbital, as between the atoms. Most metals' empty p shells aren't projected on, so their neighbours' counts and shares take in part of that weight.", "The empty d shell of Ca is projected on for the shares, and not for the counts.", "The d shell of Ca is wide enough to take in part of the neighbours' states, so its weight at the Fermi level can be too high.", "These states are calculated without spin–orbit coupling, which would split Pt 5d."], "structure": {"cell": {"a": 8.337, "b": 4.174, "c": 11.108}, "sites": [["Ca", "4c", 0.1847, 0.25, 0.0076], ["Pt", "4c", 0.1158, 0.25, 0.3602], ["Al", "4c", 0.0553, 0.25, 0.5857], ["Al", "4c", 0.3482, 0.25, 0.7218], ["Al", "4c", 0.3918, 0.25, 0.2812]], "relaxed_in": "r²SCAN", "starting_structure": "a guess, made by putting other elements into a known structure and scaling its cell"}, "values": {"filled_shells": {"Pt 5d": {"electrons_per_atom": 9.1, "centre_eV": -4.55, "lower_mark_eV": -5.9, "upper_mark_eV": -2.5}, "Al 3p": {"electrons_per_atom": 2.4, "centre_eV": -3.26, "lower_mark_eV": -7.4, "upper_mark_eV": -0.6}}, "states_at_the_fermi_level_per_eV_per_atom": 0.28, "mean_states_per_eV_per_atom_in_ranges_from_the_fermi_level": {"−1.5 to 0 eV": 0.44, "−0.3 to 0 eV": 0.35, "0 to 0.3 eV": 0.24, "0 to 1.5 eV": 0.3}, "shares_at_the_fermi_level_percent": {"Al 3p": 57, "Ca 3d": 19, "Pt 5d": 10, "the rest": 15}, "states_at_the_fermi_level_per_eV_per_atom_of_its_element": {"Ca 3d": 0.26, "Pt 5d": 0.14, "Al 3p": 0.26}}, "ground_state": {"method": "r²SCAN", "program": "our DFT code", "energy_above_hull_meV_per_atom": 68, "magnetic_order": "none"}, "notes_on_the_results": {"notes": ["Within 1.5 eV of the Fermi level the density of states, per eV and atom and averaged over about 0.1 eV, is highest (0.57) at −0.95 eV. Within 1.5 eV of the Fermi level it is lowest (0.23) at +0.20 eV."]}, "run_times": {"this_property": ["Our DFT code, r²SCAN single point with density of states, 2 runs (20 atoms, 180 k-points, 768-point k-mesh for the density of states): 55 to 87 s each on 16 vCPUs (Intel Xeon).", "Of these, the runs added for the analysis of the shells (methods run: r²SCAN) used 23 vCPU-minutes.", "Of these, the runs added for the analysis of the Fermi level (methods run: r²SCAN) used 15 vCPU-minutes.", "A calculation may also rest on runs that weren't added for it."]}}